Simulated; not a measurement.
{"formula": "FrGdGeS4", "space_group": "P2_12_12_1", "property": "Bader charges", "method": {"name": "r²SCAN+rVV10, with Bader's analysis of the density", "program": "our DFT code", "known_error": "In our tests on over 100 crystals, our DFT code's and VASP's mean charges of an element differed by 0.01 e in the median, and by about 0.3 e at most, in perchlorates, where our DFT code's match a calculation with all the electrons."}, "notes": ["A Bader charge is not an oxidation state: in a salt it's usually smaller, and in an alloy it also counts how the atoms share the space.", "Our own script averages the atoms' charges, and gives any maximum of the density on a bond between two like atoms of a non-metal or metalloid to those atoms.", "The values leave out spin–orbit coupling.", "The remaining notes are on the crystal's structure and ground state.", "Nearly all the compounds of Fr from which the hull is built are copies of like elements' compounds, so a missing competing phase is likelier than usual.", "The gap in r²SCAN+rVV10 is typically 20 to 30% too narrow, by our tests.", "r²SCAN+rVV10 can choose the wrong magnetic order, or give one to a crystal that really has none."], "caution": "The crystal's structure or ground state is in some doubt; see the notes after the results.", "structure": {"cell": {"a": 6.438, "b": 6.774, "c": 17.965}, "sites": [["Fr", "4a", -0.0015, 0.0093, 0.0306], ["Gd", "4a", 0.207, 0.0172, 0.7722], ["Ge", "4a", 0.2094, 0.5196, 0.167], ["S", "4a", 0.0623, 0.0149, 0.4058], ["S", "4a", 0.0594, 0.2428, 0.6475], ["S", "4a", 0.0982, 0.7508, 0.6558], ["S", "4a", 0.1017, 0.5825, 0.2813]], "relaxed_in": "r²SCAN+rVV10", "starting_structure": "a guess, made by putting other elements into another crystal's structure, with its cell estimated from like compounds, by learned potentials and a fit to DFT's volumes"}, "values": {"mean_charges_e": {"Fr": 0.85, "Gd": 1.96, "Ge": 1.4, "S": -1.05}, "mean_basin_volumes_Å3": {"Fr": 42.9, "Gd": 16.9, "Ge": 12.1, "S": 31.0}}, "ground_state": {"method": "r²SCAN+rVV10", "program": "our DFT code", "energy_above_hull_meV_per_atom": 0, "magnetic_order": "antiferromagnetic", "kind_of_order_is_decided_in_this_method": false}, "notes_on_the_results": {"notes": ["The remaining notes are on the crystal's structure and ground state.", "The magnetic order is undecided, since the lowest states are too close to rank with confidence.", "The gap depends on the order: in r²SCAN+rVV10 and on the same k-points, another state, with a net moment of 3.5 μB per formula unit, has a gap that is 0.07 eV narrower."]}, "run_times": {"this_property": ["Our DFT code, r²SCAN+rVV10 single point with Bader charges (28 atoms, 60 k-points, spin-polarised): 3.0 min on 16 vCPUs (Intel Xeon)."]}}